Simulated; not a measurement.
{"formula": "Ti5Si2Te", "space_group": "I4/mcm", "property": "Bader charges", "method": {"name": "r²SCAN, with Bader's analysis of the density", "program": "our DFT code", "known_error": "In our tests on over 100 crystals, our DFT code's and VASP's mean charges of an element differed by 0.01 e in the median, and by about 0.3 e at most, in perchlorates, where our DFT code's match a calculation with all the electrons."}, "notes": ["Sites are numbered by element in the order of the structure's list, and are given only where an element's atoms differ by 0.05 e or more.", "A Bader charge is not an oxidation state: in a salt it's usually smaller, and in an alloy it also counts how the atoms share the space.", "Our own script averages the atoms' charges, and gives any maximum of the density on a bond between two like atoms of a non-metal or metalloid to those atoms.", "Electrons between the atoms, as in an electride, count as an atom's unless the density has a maximum there.", "The values leave out spin–orbit coupling."], "structure": {"cell": {"a": 6.574, "c": 12.066}, "sites": [["Ti", "4c", 0, 0, 0], ["Ti", "16l", 0.163, 0.663, 0.1426], ["Si", "8h", 0.368, 0.868, 0], ["Te", "4a", 0, 0, 0.25]], "relaxed_in": "r²SCAN", "starting_structure": "a guess, made by putting other elements into another crystal's structure, and relaxing or resizing it with learned potentials"}, "values": {"mean_charges_e": {"Ti": 1.04, "Si": -1.74, "Te": -1.73}, "charges_of_unlike_sites_e": {"Ti1": 1.09, "Ti2": 1.03}, "mean_basin_volumes_Å3": {"Ti": 12.2, "Si": 20.5, "Te": 28.5}}, "ground_state": {"method": "r²SCAN", "program": "our DFT code", "energy_above_hull_meV_per_atom": 0, "magnetic_order": "none"}, "run_times": {"this_property": ["Our DFT code, r²SCAN single point with Bader charges (16 atoms, 392 k-points): 38 s on 4 vCPUs (AMD EPYC)."]}}